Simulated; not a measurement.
{"formula": "MoNi2Pt", "space_group": "Pnma", "property": "Bader charges", "method": {"name": "r²SCAN, with Bader's analysis of the density", "program": "our DFT code", "known_error": "In our tests on over 100 crystals, our DFT code's and VASP's mean charges of an element differed by 0.01 e in the median, and by about 0.3 e at most, in perchlorates, where our DFT code's match a calculation with all the electrons."}, "notes": ["A Bader charge is not an oxidation state: in a salt it's usually smaller, and in an alloy it also counts how the atoms share the space.", "Our own script averages the atoms' charges, and gives any maximum of the density on a bond between two like atoms of a non-metal or metalloid to those atoms.", "Electrons between the atoms, as in an electride, count as an atom's unless the density has a maximum there.", "The values leave out spin–orbit coupling."], "values": {"mean_charges_e": {"Mo": 1.0, "Ni": -0.05, "Pt": -0.89}, "mean_basin_volumes_Å3": {"Mo": 12.5, "Ni": 10.7, "Pt": 17.4}}, "structure": {"cell": {"a": 9.259, "b": 4.304, "c": 5.149}, "sites": [["Mo", "4c", 0.0743, 0.25, 0.2344], ["Ni", "4c", 0.0782, 0.25, 0.7539], ["Ni", "4c", 0.3343, 0.25, 0.4978], ["Pt", "4c", 0.3299, 0.25, 0.9961]], "relaxed_in": "r²SCAN", "starting_structure": "a guess, made by putting other elements into another crystal's structure, and relaxing or resizing it with learned potentials"}, "ground_state": {"method": "r²SCAN", "program": "our DFT code", "energy_above_hull_meV_per_atom": 0, "magnetic_order": "none"}, "run_times": {"this_property": ["Our DFT code, r²SCAN single point with Bader charges (16 atoms, 432 k-points): 28 s on 16 vCPUs (AMD EPYC)."]}}